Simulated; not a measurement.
{"series": "Wet etching by H₂O₂ with HF, as an oxidant, with 3 further water molecules: Ge–H, with H or GeH₃ on the centre", "what_changes": "the number of GeH₃ groups on the centre", "about": "These values are gathered from the members' own records, and the series may have further members that aren't given here. A pair of members is compared in the methods that have both. The methods disagree on it if two put it in opposite orders, each by more than any stated margin, and it's otherwise too close to tell if one is within that margin. Signs are counted likewise. A percentage is null where the mean size is within the margin. Agreement between methods doesn't show that they're right.", "quantities": [{"quantity": "the free-energy barrier at 25 °C, in kJ/mol, as the largest rise from the separate reactants, their complex or an intermediate", "methods_and_checks": ["Each cluster is a free molecule, whose name gives the bond that breaks after a dash, or as atoms 1 and 2 of its SMILES, and one step's rate isn't a film's etch rate. The functionals' values are def2-TZVPD single points by PySCF 2.15.1, in SMD water unless another continuum is named, on B3LYP-D4's structures, which a learned potential proposed, and with B3LYP-D4's vibrations. Any CCSD(T) is Psi4 1.11's DLPNO, with MP2's correction to the basis limit and ωB97M-V's solvation. The separate reactants are the cluster alone, and the etchant with its waters, each at 1 mol/L but for water, which is pure. Every method's barrier is along the path whose top is the lowest found by ωB97M-V, though it may start from a minimum beside that path, and every method's highest free energy is on that same path, which needn't be the lowest by the other methods. These calculations missed their check against measurements. ωB97M-V's barriers are 13 kJ/mol (17%) off on average for molecules in water, and order 49 of 53 clearly different pairs rightly, but its differences are about as far off as the measured ones are large. Against films' etch rates it's 27 kJ/mol (30%) off for Si, Ge and their compounds, and 44 (54%) too low for metals' oxides. It orders only 24 of 35 clear pairs of films rightly, and wrongly makes nitride faster than silica in dilute HF, and Ge slower than Si in H₂O₂.", "In our oxidations by peroxides, ωB97M-V is on average 14 kJ/mol (about 12% of the barrier) above CCSD(T) at 100 highest saddles whose O–O is over 1.7 Å, by up to 49, but on average level with it at 292 shorter ones. So a barrier with a long O–O is probably too high, and its choice between two mechanisms with unlike O–O lengths is unreliable.", "The products' complex is the lowest oxidised form that was found, which may lie further steps beyond the last saddle.", "The etchant's parts start together, and the cost of bringing them together from a dilute bath is left out."], "members": [{"member": "GeH₃–H", "note": "Oxidation in one step. Its zero leaves out the coming together of HF and H₂O₂ from a dilute bath, whose free energy is +10 kJ/mol by ωB97M-V at 1 mol/L, from three waters round each. Its record lists a doubt.", "ωB97M-V": 154.2, "PBE0-D3(BJ)": 122.3, "r²SCAN-D4": 85.7, "LC-ωPBE-D3(BJ)": 173.7, "CCSD(T)": 135.6, "ωB97M-V in C-PCM": 162.1}, {"member": "GeH₂(GeH₃)–H", "note": "Oxidation in one step. Its zero leaves out the coming together of HF and H₂O₂ from a dilute bath, whose free energy is +10 kJ/mol by ωB97M-V at 1 mol/L, from three waters round each. Its record lists a doubt.", "ωB97M-V": 152.0, "PBE0-D3(BJ)": 120.0, "r²SCAN-D4": 84.4, "LC-ωPBE-D3(BJ)": 170.9, "ωB97M-V in C-PCM": 167.0}, {"member": "GeH(GeH₃)₂–H", "note": "Oxidation in one step. Its zero leaves out the coming together of HF and H₂O₂ from a dilute bath, whose free energy is +10 kJ/mol by ωB97M-V at 1 mol/L, from three waters round each. Its record lists a doubt.", "ωB97M-V": 145.9, "PBE0-D3(BJ)": 114.7, "r²SCAN-D4": 79.7, "LC-ωPBE-D3(BJ)": 164.0, "ωB97M-V in C-PCM": 163.3}, {"member": "Ge(GeH₃)₃–H", "note": "Oxidation in one step. Its zero leaves out the coming together of HF and H₂O₂ from a dilute bath, whose free energy is +10 kJ/mol by ωB97M-V at 1 mol/L, from three waters round each. Its record lists a doubt.", "ωB97M-V": 139.7, "PBE0-D3(BJ)": 108.6, "r²SCAN-D4": 74.0, "LC-ωPBE-D3(BJ)": 157.4, "ωB97M-V in C-PCM": 155.9}], "agreement": {"margin": 4.0, "all methods": {"on_each_member's_sign": {"agree": 4, "disagree": 0}, "on_each_pair's_order": {"agree": 3, "disagree": 0, "too_close_to_tell": 3}}, "PBE0-D3(BJ) against ωB97M-V": {"on_each_member's_sign": {"agree": 4, "disagree": 0}, "on_each_pair's_order": {"agree": 5, "disagree": 0, "too_close_to_tell": 1}, "mean_difference": -31.5, "mean_absolute_difference_as_percent_of_the_mean_size": 21.3, "mean_absolute_difference_in_changes_between_members_as_percent_of_their_mean_size": 6.9}, "r²SCAN-D4 against ωB97M-V": {"on_each_member's_sign": {"agree": 4, "disagree": 0}, "on_each_pair's_order": {"agree": 5, "disagree": 0, "too_close_to_tell": 1}, "mean_difference": -67.0, "mean_absolute_difference_as_percent_of_the_mean_size": 45.3, "mean_absolute_difference_in_changes_between_members_as_percent_of_their_mean_size": 19.8}, "LC-ωPBE-D3(BJ) against ωB97M-V": {"on_each_member's_sign": {"agree": 4, "disagree": 0}, "on_each_pair's_order": {"agree": 5, "disagree": 0, "too_close_to_tell": 1}, "mean_difference": 18.6, "mean_absolute_difference_as_percent_of_the_mean_size": 12.5, "mean_absolute_difference_in_changes_between_members_as_percent_of_their_mean_size": 12.5}, "ωB97M-V in C-PCM against ωB97M-V": {"on_each_member's_sign": {"agree": 4, "disagree": 0}, "on_each_pair's_order": {"agree": 3, "disagree": 0, "too_close_to_tell": 3}, "mean_difference": 14.1, "mean_absolute_difference_as_percent_of_the_mean_size": 9.5, "mean_absolute_difference_in_changes_between_members_as_percent_of_their_mean_size": 59.9}}}, {"quantity": "the path's highest free energy above the separate reactants at 25 °C, in kJ/mol", "methods_and_checks": ["Each cluster is a free molecule, whose name gives the bond that breaks after a dash, or as atoms 1 and 2 of its SMILES, and one step's rate isn't a film's etch rate. The functionals' values are def2-TZVPD single points by PySCF 2.15.1, in SMD water unless another continuum is named, on B3LYP-D4's structures, which a learned potential proposed, and with B3LYP-D4's vibrations. Any CCSD(T) is Psi4 1.11's DLPNO, with MP2's correction to the basis limit and ωB97M-V's solvation. The separate reactants are the cluster alone, and the etchant with its waters, each at 1 mol/L but for water, which is pure. Every method's barrier is along the path whose top is the lowest found by ωB97M-V, though it may start from a minimum beside that path, and every method's highest free energy is on that same path, which needn't be the lowest by the other methods. These calculations missed their check against measurements. ωB97M-V's barriers are 13 kJ/mol (17%) off on average for molecules in water, and order 49 of 53 clearly different pairs rightly, but its differences are about as far off as the measured ones are large. Against films' etch rates it's 27 kJ/mol (30%) off for Si, Ge and their compounds, and 44 (54%) too low for metals' oxides. It orders only 24 of 35 clear pairs of films rightly, and wrongly makes nitride faster than silica in dilute HF, and Ge slower than Si in H₂O₂.", "In our oxidations by peroxides, ωB97M-V is on average 14 kJ/mol (about 12% of the barrier) above CCSD(T) at 100 highest saddles whose O–O is over 1.7 Å, by up to 49, but on average level with it at 292 shorter ones. So a barrier with a long O–O is probably too high, and its choice between two mechanisms with unlike O–O lengths is unreliable.", "The products' complex is the lowest oxidised form that was found, which may lie further steps beyond the last saddle.", "The etchant's parts start together, and the cost of bringing them together from a dilute bath is left out."], "members": [{"member": "GeH₃–H", "ωB97M-V": 154.2, "PBE0-D3(BJ)": 122.3, "r²SCAN-D4": 85.7, "LC-ωPBE-D3(BJ)": 173.7, "CCSD(T)": 135.6, "ωB97M-V in C-PCM": 162.1}, {"member": "GeH₂(GeH₃)–H", "ωB97M-V": 152.0, "PBE0-D3(BJ)": 120.0, "r²SCAN-D4": 84.4, "LC-ωPBE-D3(BJ)": 170.9, "ωB97M-V in C-PCM": 167.0}, {"member": "GeH(GeH₃)₂–H", "ωB97M-V": 145.9, "PBE0-D3(BJ)": 114.7, "r²SCAN-D4": 79.7, "LC-ωPBE-D3(BJ)": 164.0, "ωB97M-V in C-PCM": 163.3}, {"member": "Ge(GeH₃)₃–H", "ωB97M-V": 139.7, "PBE0-D3(BJ)": 108.6, "r²SCAN-D4": 74.0, "LC-ωPBE-D3(BJ)": 157.4, "ωB97M-V in C-PCM": 155.9}], "agreement": {"margin": 4.0, "all methods": {"on_each_member's_sign": {"agree": 4, "disagree": 0}, "on_each_pair's_order": {"agree": 3, "disagree": 0, "too_close_to_tell": 3}}, "PBE0-D3(BJ) against ωB97M-V": {"on_each_member's_sign": {"agree": 4, "disagree": 0}, "on_each_pair's_order": {"agree": 5, "disagree": 0, "too_close_to_tell": 1}, "mean_difference": -31.5, "mean_absolute_difference_as_percent_of_the_mean_size": 21.3, "mean_absolute_difference_in_changes_between_members_as_percent_of_their_mean_size": 6.9}, "r²SCAN-D4 against ωB97M-V": {"on_each_member's_sign": {"agree": 4, "disagree": 0}, "on_each_pair's_order": {"agree": 5, "disagree": 0, "too_close_to_tell": 1}, "mean_difference": -67.0, "mean_absolute_difference_as_percent_of_the_mean_size": 45.3, "mean_absolute_difference_in_changes_between_members_as_percent_of_their_mean_size": 19.8}, "LC-ωPBE-D3(BJ) against ωB97M-V": {"on_each_member's_sign": {"agree": 4, "disagree": 0}, "on_each_pair's_order": {"agree": 5, "disagree": 0, "too_close_to_tell": 1}, "mean_difference": 18.6, "mean_absolute_difference_as_percent_of_the_mean_size": 12.5, "mean_absolute_difference_in_changes_between_members_as_percent_of_their_mean_size": 12.5}, "ωB97M-V in C-PCM against ωB97M-V": {"on_each_member's_sign": {"agree": 4, "disagree": 0}, "on_each_pair's_order": {"agree": 3, "disagree": 0, "too_close_to_tell": 3}, "mean_difference": 14.1, "mean_absolute_difference_as_percent_of_the_mean_size": 9.5, "mean_absolute_difference_in_changes_between_members_as_percent_of_their_mean_size": 59.9}}}]}